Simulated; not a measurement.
{"series": "Core-level shifts of the host's atoms around a guest on a site of Al next to N on a site of O in rhombohedral LaAlO₃", "what_changes": "the guest and the charge, and with them at times the shape or the kind of site", "about": "These values are gathered from the members' own records, and the series may have further members that aren't given here. A pair of members is compared in the methods that have both. The methods disagree on it if two put it in opposite orders, each by more than any stated margin, and it's otherwise too close to tell if one is within that margin. Signs are counted likewise. A percentage is null where the mean size is within the margin. Agreement between methods doesn't show that they're right.", "quantities": [{"quantity": "the O 1s shift of any O that is bonded to H, or else of the defect's own O, or else of the one whose bonds it changes most, or if our count of bonds finds none, of the one within 5.5 Å that has the largest initial-state shift, against its own site in the perfect crystal (or, if it's on none, the mean of the sites), in eV", "methods_and_checks": ["Each is a ΔSCF shift in VASP, with a whole core hole, on r²SCAN's structure in a cell of 160 sites, and is positive for a higher binding energy. A small v is a vacancy. This method missed its lab check: r²SCAN's shifts of hosts' atoms were a mean 56% off those measured for the same bonds at surfaces, at interfaces and in films, mostly too large at charged defects and too small at neutral ones, and its shifts of guests were 89% off. That of Si–H in silicon had the wrong sign, and no metal's line was checked."], "members": [{"member": "Hf_Al–N_O(+2)", "note": "The O is on or near a site of its own, 1.5 Å from the nearest part of the defect, and has 1 N at 1.55 Å, 1 Al at 1.87 Å and 4 La at 2.47 to 3.22 Å. With the hole the far atoms feel only part of the charge that they do of a hole in the perfect crystal (73% in PBEsol). So some charge may have fallen towards that hole, or another final state may lie close by, and this shift is less sure.", "r²SCAN": 2.44, "HSE06": 2.49, "PBEsol": 2.37}, {"member": "Hf_Al–N_O(0)", "note": "The O is on or near a site of its own, 2.0 Å from the nearest part of the defect, and has 1 Al at 1.84 Å, 1 Hf at 2.04 Å and 4 La at 2.47 to 3.05 Å.", "r²SCAN": 0.17, "HSE06": 0.2, "PBEsol": 0.16}], "agreement": {"margin": 0.1, "all methods": {"on_each_member's_sign": {"agree": 2, "disagree": 0}, "on_each_pair's_order": {"agree": 1, "disagree": 0}}, "HSE06 against r²SCAN": {"on_each_member's_sign": {"agree": 2, "disagree": 0}, "on_each_pair's_order": {"agree": 1, "disagree": 0}, "mean_difference": 0.04, "mean_absolute_difference_as_percent_of_the_mean_size": 3.1, "mean_absolute_difference_in_changes_between_members_as_percent_of_their_mean_size": 0.9}, "PBEsol against r²SCAN": {"on_each_member's_sign": {"agree": 2, "disagree": 0}, "on_each_pair's_order": {"agree": 1, "disagree": 0}, "mean_difference": -0.04, "mean_absolute_difference_as_percent_of_the_mean_size": 3.1, "mean_absolute_difference_in_changes_between_members_as_percent_of_their_mean_size": 2.6}}}]}